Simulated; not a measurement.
{"property": "cleavage", "host": "InN", "host_structure": "wurtzite", "plane": "(0 0 0 1)", "series": ["The cleavage of wurtzite InN", "The cleavage of wurtzite crystals on (0 0 0 1)"], "definition": "The work of separation is the energy to part the crystal at a cut, per unit area, and so is the sum of the two new faces' energies. The rigid one moves the two sides apart with no atom relaxed, and the traction is its slope with the opening. The cut is the one with the lowest relaxed work that was found in the plane's own cell, and the lowest work also counts any wider cell that was searched. Griffith's toughness is the stress intensity at which a sharp mode-I crack on this plane releases the lowest work, by anisotropic elasticity in plane strain. It is given as a range over the directions of the crack's front. It leaves out lattice trapping and plastic flow, so a ductile metal's real toughness is far higher. The z axis is the plane's normal, so a slab's upper face is (0 0 0 1).", "method": "r²SCAN in VASP 6.6.1 (a patched build), on 16 atoms that are 22.9 Å thick, in a cell of 3.55 × 3.55 Å at 60°, with about 12.5 Å of vacuum once they're apart. The learned potential PET-MAD ranked 3 cuts of the plane's own cell, and searched the lowest for other forms, in 62 relaxations from shakes and bursts of heat. r²SCAN then relaxed the starts that are listed, and every value and structure here is DFT's. No atom was added or removed, and a reconstruction of a longer period would be missed. Forms in which N or O pairs as in a molecule were left out, where there was any other. Proposed forms in which a layer peels off were left out, since in a metastable crystal they begin another phase. So were clean faces on which the search's heat or hard shakes had put an atom on another element's site, or sunk one metal below another, which takes diffusion. The slab's middle, with 4 of its atoms, was held as in the crystal. The rest was relaxed on 48 k-points, and the energy is on 108 k-points, with Gaussian smearing of 0.1 eV and, where its faces differ, a dipole correction. A relaxation had that only if the slab has a gap and its two vacuum levels differ by over 1 eV. The closed cell has the same points in the plane, and its cut was opened by lengthening its third vector, with fewer points along that as it opens. All values are from plane waves to 600 eV and the PAW datasets In_d_GW and N_GW_new. Stresses were corrected for the basis's Pulay stress. Moments, parallel on each face, were tried on the atoms that lose bonds, in the rigid cut and in any low slab with a gap under 0.6 eV. A magnetic state is given if it's over 4 meV lower, so where moments are just setting in, a traction can be too high by a few per cent of the peak. PBEsol and r²SCAN+rVV10 repeated the key energies, and the traction at r²SCAN's peak, as single points on its structures, strained to their own lattices, but for r²SCAN+rVV10, which is on r²SCAN's. HSE06 repeated the relaxed work on the unstrained structures and 25 k-points, with r²SCAN's change to the finer mesh added. The other functionals had the starting moments of r²SCAN's magnetic states, and tried no others. Bader's charges are from critic2. Neighbours are listed out to 2.64 Å, or to 1.22 times the nearest one's distance if that is more, and gaps are those on the k-mesh. There is no spin–orbit coupling, zero-point motion or temperature.", "known_errors": "On the cases calculated so far, the main method missed its check against published measurements, most of them taken from abstracts or at second hand: Griffith's toughness was off by 31% (0.18 MPa√m) at the median of 37 measured planes of brittle crystals, and too low in 25, and the order was right in 92% of the pairs whose measurements differ by over 30%. The plane of lowest toughness was one that is seen to cleave most readily in 36 of 47 crystals. In a sample of planes, a finer k-mesh or a thicker slab moved the work by under 1%, but by 3% where a face reconstructs deeply. Single points in a second code, our DFT code, on the same structures gave most works within 2%, and all within about 4%. With dispersion a slab still attracts its images: twice the vacuum raised such functionals' works by up to 0.013 J/m², which is 3% of a layered crystal's. A harder search of the wider cells was then added wherever a wider form competes, except in metallic elements, but such a plane may have a still lower one. The traction is that of the cut of the lowest rigid work, and on the learned potential another cut's peak is over 10% lower in 4% of planes.", "doubts": ["Some of these results are doubtful; see the notes after them."], "rigid_work_of_separation_J_per_m2": {"r2SCAN": 4.21, "PBEsol": 4.16, "r2SCAN+rVV10": 4.55}, "relaxed_work_of_separation_J_per_m2": {"r2SCAN": 3.96, "PBEsol": 3.88, "r2SCAN+rVV10": 4.3, "HSE06": 4.01}, "agreement_on_the_relaxed_work": "The methods span 0.42 J/m², or 10% of their mean size.", "peak_traction_GPa": {"r2SCAN": 28.9, "PBEsol": 27.5, "r2SCAN+rVV10": 29.9}, "agreement_on_the_traction": "The methods span 2.4 GPa, or 8% of their mean size.", "opening_at_the_peak_r2SCAN_ang": 0.54, "cut": {"bonds_broken_in_the_cell": "1 In–N of 2.17 Å", "outermost_atoms": "1 In on the upper face and 1 N on the lower", "gap_between_its_atomic_planes_ang": 2.17, "bonds_broken_per_nm2": 9.2, "rigid_work_per_broken_bond_r2SCAN_eV": 2.86}, "perfect_crystal_r2SCAN": {"space_group": "P6_3mc (186)", "conventional_cell_to_which_the_indices_refer": {"a_ang": 3.547, "c_ang": 5.722, "gamma": 120.0}, "gap_eV": 0.0, "atoms": [{"element": "N", "neighbours_ang": "4 In at 2.164", "bader_charge_e": -1.54}, {"element": "In", "neighbours_ang": "4 N at 2.164", "bader_charge_e": 1.54}]}, "rigid_opening_r2SCAN": {"columns": ["opening_ang", "energy_J_per_m2", "traction_GPa", "gap_eV", "largest_moment_muB"], "rows": ["0 | 0.0 | -0.01 | 0.0 | –", "0.15 | 0.143 | 17.2 | 0.0 | –", "0.3 | 0.469 | 25.3 | 0.0 | –", "0.45 | 0.877 | 28.4 | 0.0 | –", "0.54 | 1.135 | 28.9 | 0.0 | –", "0.6 | 1.308 | 28.6 | 0.0 | –", "0.8 | 1.861 | 26.3 | 0.0 | –", "1.05 | 2.466 | 22.0 | 0.0 | –", "1.4 | 3.118 | 16.0 | 0.0 | –", "1.9 | 3.715 | 7.56 | 0.0 | 0.36", "2.6 | 4.019 | 2.37 | 0.0 | 0.43", "3.6 | 4.135 | 0.56 | 0.0 | 0.45", "apart | 4.212 | – | 0.0 | 0.49"]}, "starts_on_the_coarser_mesh_r2SCAN": [{"start": "the rigid cut", "work_J_per_m2": 4.26}, {"start": "a trial of moments", "work_J_per_m2": 3.96, "ended": "as the one given"}, {"start": "a shake of the best", "work_J_per_m2": 3.96}], "relaxed_slab_r2SCAN": {"slab_gap_eV": 0.0, "work_function_eV": {"upper_face": 3.67, "lower_face": 5.06}, "moment_muB_per_cell": 0.69, "outermost_atoms_of_the_upper_face": [{"element": "In", "depth_ang": 0.0, "moved_outwards_ang": 0.01, "moved_sideways_ang": 0.0, "neighbours_ang": "3 N at 2.149", "bader_charge_e": 1.19, "moment_muB": 0.0}, {"element": "N", "depth_ang": 0.65, "moved_outwards_ang": 0.05, "moved_sideways_ang": 0.0, "neighbours_ang": "3 In at 2.149, 1 In at 2.231", "bader_charge_e": -1.5, "moment_muB": 0.0}], "outermost_atoms_of_the_lower_face": [{"element": "N", "depth_ang": 0.0, "moved_outwards_ang": -0.23, "moved_sideways_ang": 0.0, "neighbours_ang": "3 In at 2.095", "bader_charge_e": -1.25, "moment_muB": 0.44}, {"element": "In", "depth_ang": 0.44, "moved_outwards_ang": 0.02, "moved_sideways_ang": 0.0, "neighbours_ang": "3 N at 2.095, 1 N at 2.210", "bader_charge_e": 1.58, "moment_muB": -0.02}], "structure": {"cell_ang": [[3.547, 0.0, 0.0], [1.774, 3.072, 0.0], [0.0, 0.0, 33.2]], "atoms_ang": ["N -1.774 -1.024 6.480", "In -1.774 1.024 6.923", "N -1.774 1.024 9.132", "In -1.774 -1.024 9.793", "N -1.774 -1.024 11.980", "In -1.774 1.024 12.650", "N -1.774 1.024 14.833", "In -1.774 -1.024 15.524", "N -1.774 -1.024 17.694", "In -1.774 1.024 18.385", "N -1.774 1.024 20.575", "In -1.774 -1.024 21.238", "N -1.774 -1.024 23.435", "In -1.774 1.024 24.092", "N -1.774 1.024 26.324", "In -1.774 -1.024 26.976"]}}, "notes_on_the_results": {"doubts": ["The clean slab relaxed without the dipole correction, though its faces' levels differ by 1.4 eV. With it its ions would move a little, and those levels with them.", "The cut's two faces differ, and charge or a field can pass between them through so thin a slab. The work may then depend on its thickness. The rigid cut has no gap, as is usual for a polar cut, whose work may be much lower with a stepped cut in a larger cell than was searched.", "r²SCAN gave no result in the wider cells, so a reconstruction may have been missed. Our computing time ended before its runs did.", "A form in a wider cell had already reached a work about 3% lower, on the coarser mesh. So the relaxed work isn't this plane's lowest, and no toughness is given."]}, "run_times": ["r²SCAN relaxation of the crystal, in VASP (4 atoms): 453 s on 16 vCPUs (AMD EPYC).", "a search of cuts and their faces on the learned potential PET-MAD, 2 runs (16 atoms): 160 to 166 s each on 16 vCPUs (AMD EPYC, Intel Xeon).", "r²SCAN relaxation of a slab, in VASP, 2 runs (16 atoms): 532 to 1,463 s each on 16 vCPUs (AMD EPYC).", "r²SCAN relaxation of a slab, from a shake, in VASP (16 atoms): 4,114 s on 16 vCPUs (AMD EPYC).", "r²SCAN single point of the closed cell, in VASP, 2 runs (16 atoms): 114 to 395 s each on 16 vCPUs (AMD EPYC).", "r²SCAN single point of a slab, in VASP, 3 runs (16 atoms): 450 to 1,439 s each on 16 vCPUs (AMD EPYC, Intel Xeon).", "r²SCAN single point of a partly opened cut, in VASP, 11 runs (16 atoms): 573 to 2,484 s each on 16 vCPUs (AMD EPYC, Intel Xeon).", "PBEsol relaxation of the crystal, in VASP (4 atoms): 81 s on 16 vCPUs (AMD EPYC).", "PBEsol single point of the closed cell, in VASP (16 atoms): 160 s on 16 vCPUs (AMD EPYC).", "PBEsol single point of a slab, in VASP, 2 runs (16 atoms): 763 to 826 s each on 16 vCPUs (AMD EPYC).", "PBEsol single point of a partly opened cut, in VASP (16 atoms): 139 s on 16 vCPUs (AMD EPYC).", "r²SCAN+rVV10 single point of the closed cell, in VASP (16 atoms): 972 s on 16 vCPUs (AMD EPYC).", "r²SCAN+rVV10 single point of a slab, in VASP, 2 runs (16 atoms): 1,528 to 1,562 s each on 16 vCPUs (Intel Xeon).", "r²SCAN+rVV10 single point of a partly opened cut, in VASP (16 atoms): 1,160 s on 16 vCPUs (AMD EPYC).", "HSE06 single point of the closed cell, in VASP (16 atoms): 3,174 s on 32 vCPUs (AMD EPYC).", "HSE06 single point of a slab, in VASP (16 atoms): 10,900 s on 32 vCPUs (AMD EPYC).", "a search of faces in a wider cell on the learned potential PET-MAD, 8 runs (32 to 64 atoms): 1,208 to 9,400 s each on 16 vCPUs (AMD EPYC, Intel Xeon).", "r²SCAN relaxation of a slab, in VASP, 11 runs (64 atoms): 5,858 to 20,278 s each on 32 vCPUs (AMD EPYC, Intel Xeon).", "r²SCAN trial of moments, in VASP, 6 runs (64 atoms): 6,849 to 28,822 s each on 32 vCPUs (AMD EPYC, Intel Xeon).", "a relaxation, in VASP, with no result as it passed its time limit: 36,004 s on 32 vCPUs (AMD EPYC).", "r²SCAN relaxation of a slab, from a shake, in VASP (64 atoms): 26,283 s on 32 vCPUs (Intel Xeon).", "r²SCAN phonons and stiffness of the unstrained crystal, in VASP (32 atoms): 7,114 s on 32 vCPUs (AMD EPYC)."]}